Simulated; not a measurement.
{"property": "how strain changes a point defect's energies", "host": "monoclinic HfO2", "formula": "HfO2", "defect": "an interstitial Fe", "symbol": "Fe_i", "method": "Plane-wave PAW DFT, in a supercell of 144 sites with one k-point away from Γ, Gaussian smearing of 0.01 eV and no symmetry, at 0 K and without vibrations, dispersion or spin–orbit coupling. Each charge starts from its own lowest site, structure and spin, which a search of many sites, rebonded shapes and random moves had found in r²SCAN and HSE06, without strain. HSE06 relaxed the atoms to 0.005 eV/Å without strain, and to 0.01 at each strain of the series. DD-r²SCAN and r²SCAN each moved the atoms again, without strain. Each method has its own lattice and elastic constants, and its cutoff's middle is 510 eV in HSE06, 570 eV in DD-r²SCAN and 570 eV in r²SCAN. DD-r²SCAN is a dielectric-dependent global hybrid on r²SCAN, whose 22.0% of exact exchange is the inverse of r²SCAN's optical permittivity. Each relaxed cell was searched for lower electronic states, with an open shell's net spin held. A strained one starts from the unstrained structure and magnetic order, so another form may come lower under strain. Dipoles come from the stress less the perfect supercell's, averaged over the defect's own symmetry. Charged formation energies have Kumagai and Oba's correction, with r²SCAN's static permittivity and its slope in the strain. Their dipoles take the band edge's own slope, in place of the program's estimated offset.", "known_error": "Against measurements, and as a share of their mean size, HSE06 missed the volumes of 12 dopants in Si, Ge, GaAs and diamond by 20% on average, the pressure shifts of 16 levels in Si, Ge, GaAs and InP by 19%, and the traceless dipoles of 6 defects in Si and diamond by 26%, with every clear sign right. Most of those levels' shifts are largely the band's own. No other host was checked, and so no oxide or nitride.", "definitions": "Strain and stress are positive in tension. The conventional cell's a lies along x and its b in the plane of x and y, and tensors are listed as xx, yy, zz, yz, xz and xy. The elastic dipole is minus the formation energy's slope in the strain, with the atoms' chemical potentials fixed. The relaxation volume is that energy's slope in the pressure, where 1 Å³ is 6.24 meV/GPa. It's the crystal's change of volume at a fixed number of sites. An atom's listed neighbours are only its nearest, and may leave out bonds that are over about a tenth longer. A charged defect's values depend on where its electrons go, and have the Fermi level tied to the valence band's top unless they name the conduction band. Where a strain splits either edge, dipoles and slopes take its mean, while the series takes the highest valence state and the lowest conduction one. Under biaxial strain the crystal is a film on the named plane with a free face, and under uniaxial stress a bar along the named direction with free sides, both by linear elasticity. The values hold only for the printed form and its copies under the host's symmetry. Any form on an unlike site or along an unlike bond wasn't strained, though it can lie close in energy and have slopes of the other sign.", "notes": ["By the search it can also take the charge -1 and 0, at which it wasn't strained.", "All the methods share a supercell and k-point that needn't have the host's symmetry. Where an unpaired electron has nearly equal orbitals to choose from, that can pick one or turn the dipole."], "host_crystal": {"space_group": "P2_1/c", "a_b_c_Å": {"HSE06": [5.127, 5.174, 5.302], "DD-r²SCAN": [5.102, 5.164, 5.274], "r²SCAN": [5.113, 5.182, 5.295]}, "β_in_HSE06_degrees": 99.6, "volume_per_atom_Å3": {"HSE06": 11.56, "DD-r²SCAN": 11.42, "r²SCAN": 11.53}, "bulk_modulus_GPa": {"HSE06": 209, "DD-r²SCAN": 202, "r²SCAN": 195}, "elastic_constants_in_HSE06_GPa": {"C11": 358, "C12": 180, "C13": 107, "C15": 45, "C22": 421, "C23": 174, "C25": -9, "C33": 305, "C35": 2, "C44": 97, "C46": -11, "C55": 101, "C66": 141}, "band_gap_eV": {"HSE06": 5.72, "DD-r²SCAN": 6.59, "r²SCAN": 4.59}, "gap_under_pressure_meV_per_GPa": {"HSE06": 0.4, "DD-r²SCAN": 7.8, "r²SCAN": 5.4}, "dipole_to_add_per_unit_charge_for_the_conduction_band_in_HSE06_eV": [0.9, 1.7, -2.1, 0.0, -2.7, 0.0]}, "states": [{"charge": 3, "net_spin_μB": 3, "structure_in_HSE06": {"point_group_within_0.04_Å": "-1", "in_words": "One Fe lies between the sites, with 4 O at 1.81 to 1.84 Å and 1 Hf at 2.59 Å. The host's other largest moves are Hf by 0.32 Å and Hf by 0.32 Å. The largest moments, in μB, are 2.69 on Fe.", "nearest_atoms_Å": ["Fe 0.00 0.00 0.00", "O -0.04 -0.78 -1.63", "O 0.05 0.78 1.63", "O 0.47 1.60 -0.78", "O -0.47 -1.60 0.78", "Hf 1.95 0.25 -1.68", "Hf -1.95 -0.25 1.68"]}, "Bader_charges_and_volumes_in_HSE06": "Fe +1.57 e and 7.9 Å³; the perfect host's Hf +2.77 e and 9.8 Å³; the perfect host's O -1.39 e and 12.5 Å³", "elastic_dipole_eV": {"HSE06": [6.0, 15.9, 11.1, -0.5, -3.0, 5.0], "DD-r²SCAN": [4.4, 16.4, 8.3, -0.4, -2.8, 5.4], "r²SCAN": [5.4, 15.9, 8.6, -0.2, -2.3, 4.6]}, "relaxation_volume_Å3": {"HSE06": 7.8, "DD-r²SCAN": 6.2, "r²SCAN": 6.8}, "relaxation_volume_with_the_Fermi_level_at_the_conduction_band_Å3": {"HSE06": 8.0, "DD-r²SCAN": 9.9, "r²SCAN": 9.4}, "slopes_of_the_formation_energy": {"meV_per_%_of_biaxial_strain": {"(0 0 1)": {"HSE06": -126, "DD-r²SCAN": -137, "r²SCAN": -139}}, "meV_per_%_of_strain_under_uniaxial_stress": {"[1 0 0]": {"HSE06": 1, "DD-r²SCAN": 14, "r²SCAN": 5}}}}, {"charge": 2, "net_spin_μB": 4, "structure_in_HSE06": {"point_group_within_0.04_Å": "-1", "in_words": "One Fe lies between the sites, with 4 O at 1.94 to 1.97 Å and 2 Hf at 2.55 Å. The largest moments, in μB, are 3.51 on Fe, 0.10 on O and 0.10 on O.", "nearest_atoms_Å": ["Fe 0.00 0.00 0.00", "O 0.03 -0.84 1.75", "O -0.04 0.84 -1.75", "O -0.52 1.71 0.84", "O 0.52 -1.71 -0.84", "Hf -1.90 0.24 1.69", "Hf 1.89 -0.24 -1.69"]}, "Bader_charges_and_volumes_in_HSE06": "Fe +1.35 e and 8.7 Å³", "elastic_dipole_eV": {"HSE06": [4.5, 15.3, 10.4, 0.0, -3.7, -5.2], "DD-r²SCAN": [3.3, 15.8, 8.7, -0.1, -3.7, -5.6], "r²SCAN": [3.9, 15.1, 8.4, -0.1, -3.2, -5.0]}, "relaxation_volume_Å3": {"HSE06": 7.1, "DD-r²SCAN": 6.1, "r²SCAN": 6.3}, "relaxation_volume_with_the_Fermi_level_at_the_conduction_band_Å3": {"HSE06": 7.2, "DD-r²SCAN": 8.6, "r²SCAN": 8.1}, "slopes_of_the_formation_energy": {"meV_per_%_of_biaxial_strain": {"(0 0 1)": {"HSE06": -115, "DD-r²SCAN": -118, "r²SCAN": -120}}, "meV_per_%_of_strain_under_uniaxial_stress": {"[1 0 0]": {"HSE06": 9, "DD-r²SCAN": 18, "r²SCAN": 12}}}}, {"charge": 1, "net_spin_μB": 3, "structure_in_HSE06": {"point_group_within_0.04_Å": "-1", "in_words": "One Fe lies between the sites, with 4 O at 2.00 to 2.04 Å and 2 Hf at 2.49 Å. The largest moments, in μB, are 2.84 on Fe.", "nearest_atoms_Å": ["Fe 0.00 0.00 0.00", "O 0.02 -0.91 -1.83", "O 0.52 1.74 -0.86", "O -0.02 0.91 1.83", "O -0.51 -1.74 0.86", "Hf 1.84 0.22 -1.66", "Hf -1.84 -0.23 1.66"]}, "Bader_charges_and_volumes_in_HSE06": "Fe +0.88 e and 10.0 Å³", "elastic_dipole_eV": {"HSE06": [6.1, 10.9, 8.3, -1.2, -4.8, 2.6], "DD-r²SCAN": [5.6, 11.2, 8.3, -1.0, -5.0, 2.9], "r²SCAN": [6.0, 10.6, 8.2, -1.0, -4.9, 2.7]}, "relaxation_volume_Å3": {"HSE06": 6.6, "DD-r²SCAN": 6.8, "r²SCAN": 7.1}, "relaxation_volume_with_the_Fermi_level_at_the_conduction_band_Å3": {"HSE06": 6.7, "DD-r²SCAN": 8.0, "r²SCAN": 7.9}, "slopes_of_the_formation_energy": {"meV_per_%_of_biaxial_strain": {"(0 0 1)": {"HSE06": -110, "DD-r²SCAN": -103, "r²SCAN": -104}}, "meV_per_%_of_strain_under_uniaxial_stress": {"[1 0 0]": {"HSE06": -31, "DD-r²SCAN": -30, "r²SCAN": -37}}}}], "levels": [{"transition": "(+3/+2)", "above_the_valence_band_eV": {"HSE06": 1.8, "DD-r²SCAN": 2.1, "r²SCAN": 1.49}, "growth_of_its_distance_from_the_valence_band_meV_per_GPa": {"HSE06": -4, "DD-r²SCAN": 0, "r²SCAN": -3}, "growth_of_its_distance_from_the_conduction_band_meV_per_GPa": {"HSE06": 5, "DD-r²SCAN": 8, "r²SCAN": 8}}, {"transition": "(+2/+1)", "above_the_valence_band_eV": {"HSE06": 3.45, "DD-r²SCAN": 4.08, "r²SCAN": 2.55}, "growth_of_its_distance_from_the_valence_band_meV_per_GPa": {"HSE06": -3, "DD-r²SCAN": 4, "r²SCAN": 4}, "growth_of_its_distance_from_the_conduction_band_meV_per_GPa": {"HSE06": 4, "DD-r²SCAN": 4, "r²SCAN": 1}}], "agreement_of_the_methods": "Each of the defect's volumes and slopes has 3 methods. Of the 15 that aren't close to zero, they differ on the sign of 1 (the shift of (+2/+1) from the valence band), and their range is a median 18% of the largest size. They differ on the order of the charges' volumes.", "series_in_HSE06": {"hydrostatic_pressure": {"volume_change_%": [-1.5, 0.0, 1.5], "pressure_GPa": [3.05, 0.0, -3.16], "band_gap_eV": [5.732, 5.718, 5.723], "charge_+3": {"change_in_formation_energy_meV": [126, 0, -174], "the_same_at_the_conduction_band_meV": [167, 0, -160], "mean_distance_from_Fe_to_its_4_nearest_O_Å": [1.823, 1.824, 1.825]}, "charge_+2": {"change_in_formation_energy_meV": [122, 0, -154], "the_same_at_the_conduction_band_meV": [150, 0, -144], "mean_distance_from_Fe_to_its_4_nearest_O_Å": [1.954, 1.956, 1.959]}, "charge_+1": {"change_in_formation_energy_meV": [123, 0, -134], "the_same_at_the_conduction_band_meV": [137, 0, -130], "mean_distance_from_Fe_to_its_4_nearest_O_Å": [2.021, 2.023, 2.025]}, "(+3/+2)_above_the_valence_band_eV": [1.802, 1.805, 1.825], "(+2/+1)_above_the_valence_band_eV": [3.452, 3.451, 3.471]}, "biaxial_strain_on_(0 0 1)": {"strain_%": [-2.0, -1.0, 0.0, 1.0, 2.0], "stress_GPa": [-8.91, -4.41, 0.0, 4.24, 8.28], "volume_change_per_unit_strain": 1.08, "band_gap_eV": [5.882, 5.782, 5.718, 5.67, 5.63], "rise_of_the_valence_top_beyond_its_mean_slope_meV": [-37, -8, 0, -7, -28], "charge_+3": {"change_in_formation_energy_meV": [166, 105, 0, -141, -314], "the_same_at_the_conduction_band_meV": [657, 296, 0, -286, -579], "mean_distance_from_Fe_to_its_4_nearest_O_Å": [1.826, 1.825, 1.824, 1.822, 1.821]}, "charge_+2": {"change_in_formation_energy_meV": [186, 104, 0, -124, -266], "the_same_at_the_conduction_band_meV": [513, 231, 0, -220, -442], "mean_distance_from_Fe_to_its_4_nearest_O_Å": [1.961, 1.958, 1.956, 1.954, 1.952]}, "charge_+1": {"change_in_formation_energy_meV": [218, 108, 0, -112, -228], "the_same_at_the_conduction_band_meV": [382, 172, 0, -160, -317], "mean_distance_from_Fe_to_its_4_nearest_O_Å": [2.03, 2.026, 2.023, 2.019, 2.016]}, "(+3/+2)_above_the_valence_band_eV": [1.825, 1.803, 1.805, 1.822, 1.853], "(+2/+1)_above_the_valence_band_eV": [3.484, 3.456, 3.451, 3.463, 3.489]}, "uniaxial_stress_along_[1 0 0]": {"strain_%": [-1.0, 0.0, 1.0], "stress_GPa": [-2.48, 0.0, 2.59], "volume_change_per_unit_strain": 0.49, "band_gap_eV": [5.737, 5.718, 5.7], "charge_+3": {"change_in_formation_energy_meV": [-9, 0, -6], "the_same_at_the_conduction_band_meV": [47, 0, -61], "mean_distance_from_Fe_to_its_4_nearest_O_Å": [1.827, 1.824, 1.82]}, "charge_+2": {"change_in_formation_energy_meV": [-15, 0, 5], "the_same_at_the_conduction_band_meV": [23, 0, -32], "mean_distance_from_Fe_to_its_4_nearest_O_Å": [1.96, 1.956, 1.952]}, "charge_+1": {"change_in_formation_energy_meV": [29, 0, -33], "the_same_at_the_conduction_band_meV": [48, 0, -52], "mean_distance_from_Fe_to_its_4_nearest_O_Å": [2.028, 2.023, 2.017]}, "(+3/+2)_above_the_valence_band_eV": [1.799, 1.805, 1.816], "(+2/+1)_above_the_valence_band_eV": [3.495, 3.451, 3.413]}}, "run_times": ["HSE06 relaxation and search for lower states of the perfect supercell, in the DFT code (144 atoms): 42 s on one H200.", "HSE06 relaxation and search for lower states, in the DFT code, 3 runs (145 atoms): 2,058 to 2,829 s each on 16 vCPUs (AMD EPYC, Intel Xeon).", "HSE06 relaxations and searches for lower states under strain of the perfect supercell, in the DFT code, 2 runs (144 atoms): 76 to 92 s each on one H200.", "HSE06 relaxations and searches for lower states under strain of the perfect supercell, in the DFT code (144 atoms): 138 s on one H100.", "HSE06 relaxations and searches for lower states under strain, in the DFT code, 3 runs (145 atoms): 18,318 to 20,989 s each on 16 vCPUs (AMD EPYC, Intel Xeon).", "DD-r²SCAN relaxation and search for lower states of the perfect supercell, in the DFT code (144 atoms): 56 s on one H200.", "DD-r²SCAN relaxation and search for lower states, in the DFT code, 3 runs (145 atoms): 74 to 109 s each on one H100.", "r²SCAN relaxation and search for lower states of the perfect supercell, in the DFT code (144 atoms): 178 s on 16 vCPUs (AMD EPYC).", "r²SCAN relaxation and search for lower states, in the DFT code, 3 runs (145 atoms): 200 to 543 s each on 16 vCPUs (AMD EPYC)."]}